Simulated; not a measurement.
{"property": "nucleation of a metal on a surface: a small cluster, flat against heaped", "metal": "Al", "atoms": 5, "substrate": "Ag(111)", "series": ["Al clusters on Ag(111), by the number of atoms", "Clusters of 5 atoms on Ag(111), by the metal", "Clusters of 5 Al atoms, by the substrate"], "slab": "The slab was cut from the bulk crystal, and its lowest 32 atoms are held. Its cell has 64 atoms.", "method": "Plane-wave PAW DFT, with a dipole correction, a 3×3 k-mesh and 0.15 eV of Gaussian smearing, from which the energies are extrapolated to none. r²SCAN+rVV10 (cutoff 450 eV) chose the structures. RPBE (420 eV) and PBEsol (420 eV) relaxed those again wherever they give a value, with no wider search. Each of these has its own lattice constant. In the DFT code each final energy had a search for lower electronic states with collinear spins, which doesn't try every magnetic order. There is no spin–orbit, zero-point or thermal term, and no vibrations were calculated. The free atom is in each method's lowest state, which needn't be the real atom's.", "search": "The learned potentials PET-MAD-S v1.6.0 and PET-OMat-S v1.0.0 (with D3) relaxed 200 random, grown and altered starts, and any that split or came within 4.3 Å of its periodic image was dropped. r²SCAN+rVV10 at 450 eV on a 2×2 k-mesh shifted off Γ began to relax 13 of their low structures, and went on with 3, of which 3 had the full settings. A potential also chose some of the relaxations' steps, but every structure here ends on DFT's own forces (at most 0.06 eV/Å, or 0.08 in the other relaxed methods).", "definitions": "A cluster is heaped if an atom sits on top of others, or stands over 1.2 Å above one and clearly further from the slab, so an upright one counts. Any other is called flat, and can be tilted, puckered or even three-dimensional. Either may be a saddle. One under which a bond of the slab has parted counts apart, as reacted. Reactions, alloying and defects weren't searched for. But for their difference, the energies are of the lower of flat and heaped, and a positive binding is a gain.", "known_errors": "This method missed our own marks against measurements. In r²SCAN+rVV10, dimers' binding on metals had a median error of 47% (0.09 eV; always guessing the measured median gives 34%), too strong in 6 of 14, with the right sign in 10 of 11 changes over 0.1 eV. Lone atoms' binding, nearly all on metals, had a median error of 26% (0.53 eV; always guessing the measured median gives 15%), too strong in 21 of 26, with the right sign in 48 of 62 changes over 0.1 eV. Whether the flat cluster of six is the lower gave the observed wetting in 50 of 59 pairs, and wrongly said 'wets' in 9 and 'does not wet' in 0, while guessing that metals alone are wetted gets 50. No nitride, silica or passivated face was among these. A search of twice the effort from another seed, on 25 random pairs of this sort, ended over 0.1 eV lower for 8 of 129 structures and as much higher for 1 (by at most 1.2 eV, or 11% of that one's binding against free atoms). It found 6 forms that the first hadn't, and missed 3. With a denser mesh (and a metal one layer thicker) or a wider sheet, the binding per atom of 12 clusters of four against free atoms moved by at most 0.09 eV (2%). Heaped less flat moved by at most 0.11 eV (10% of its mean size), but for one case whose new search missed the lowest heap, by 2.0 eV.", "energies_eV": {"heaped less flat, for the whole cluster (positive if flat is lower)": {"r²SCAN+rVV10": 0.63, "RPBE": 0.45, "PBEsol": 0.6}, "binding per atom, against lone adatoms": {"r²SCAN+rVV10": 0.73, "RPBE": 0.69, "PBEsol": 0.6}, "binding of the last atom, against a lone adatom": {"r²SCAN+rVV10": 1.15, "RPBE": 1.06, "PBEsol": 1.0}, "energy per atom over the bulk metal": {"r²SCAN+rVV10": 0.37, "RPBE": 0.44, "PBEsol": 0.31}, "binding per atom, against free atoms": {"r²SCAN+rVV10": 3.37, "RPBE": 2.72, "PBEsol": 3.5}, "binding against two clusters, of 3 and 2 atoms": {"r²SCAN+rVV10": 1.47, "RPBE": 1.38, "PBEsol": 1.3}}, "agreement_on_the_sign": {"heaped less flat, for the whole cluster (positive if flat is lower)": "all 3 methods agree", "binding per atom, against lone adatoms": "all 3 methods agree"}, "structures_in_r²SCAN+rVV10": {"surface_cell_ang": [[11.53, 0.0], [5.77, 9.99]], "flat": {"shape": "planar", "raised_atoms": 0, "distances_between_neighbours_ang": [2.65, 2.68, 2.68, 2.69, 2.69, 2.77, 2.77], "each_atom's_nearest_in_the_slab_ang": ["Ag 2.67, Ag 2.71, Ag 2.74", "Ag 2.67, Ag 2.71, Ag 2.74", "Ag 2.73, Ag 2.73, Ag 2.76", "Ag 2.62, Ag 2.62, Ag 2.67", "Ag 2.61, Ag 2.62, Ag 2.67"], "heights_over_the_clean_slab's_highest_atom_but_H_ang": [2.07, 2.07, 2.09, 2.01, 2.01], "largest_move_of_a_slab_atom_but_H_ang": 0.2, "bader_charge_e": 2.37, "atoms'_Hirshfeld_moments_muB": [0.0, 0.0, 0.0, 0.0, 0.0], "moment_of_the_cell_muB": 0.0, "work_function_eV": 4.32, "binding_within_the_cluster_lifted_off_and_frozen_eV": 9.03, "binding_of_that_frozen_cluster_to_the_slab_eV": 7.83, "distance_to_its_periodic_image_ang": 6.2, "atoms_from_its_middle_ang": ["Al 0.56 -1.86 0.02", "Al 1.89 0.44 0.02", "Al -0.88 0.51 0.04", "Al 0.55 2.77 -0.04", "Al -2.12 -1.86 -0.04"], "nearest_slab_atoms_ang": ["Ag -2.41 -0.26 -2.09", "Ag -0.98 2.22 -2.09", "Ag 2.10 2.16 -2.06", "Ag -0.83 -2.90 -2.06", "Ag 0.57 4.65 -1.93", "Ag -3.74 -2.83 -1.93", "Ag 3.46 -0.35 -1.99", "Ag 2.04 -2.83 -1.99", "Ag 0.49 -0.28 -2.22"]}, "heaped": {"shape": "three-dimensional", "raised_atoms": 1, "distances_between_neighbours_ang": [2.58, 2.58, 2.63, 2.64, 2.79, 2.79, 2.8, 3.27], "each_atom's_nearest_in_the_slab_ang": ["Ag 3.71", "Ag 2.59, Ag 2.59, Ag 2.76", "Ag 2.53, Ag 2.65, Ag 2.78", "Ag 2.53, Ag 2.64, Ag 2.76", "Ag 2.60, Ag 2.60, Ag 2.76"], "heights_over_the_clean_slab's_highest_atom_but_H_ang": [3.57, 1.96, 2.01, 2.0, 1.97], "largest_move_of_a_slab_atom_but_H_ang": 0.21, "bader_charge_e": 2.41, "atoms'_Hirshfeld_moments_muB": [0.0, 0.0, 0.0, 0.0, 0.0], "moment_of_the_cell_muB": 0.0, "work_function_eV": 4.2, "binding_within_the_cluster_lifted_off_and_frozen_eV": 8.99, "binding_of_that_frozen_cluster_to_the_slab_eV": 7.23, "distance_to_its_periodic_image_ang": 7.6, "atoms_from_its_middle_ang": ["Al -0.13 0.00 1.27", "Al 1.41 1.39 -0.34", "Al -1.37 1.64 -0.29", "Al -1.35 -1.64 -0.30", "Al 1.44 -1.40 -0.33"], "nearest_slab_atoms_ang": ["Ag -2.63 2.54 -2.29", "Ag -2.63 -2.52 -2.30", "Ag 1.87 0.00 -2.48", "Ag 0.26 2.64 -2.31", "Ag 0.27 -2.63 -2.30", "Ag -1.00 0.00 -2.34", "Ag 3.14 2.50 -2.18", "Ag 3.16 -2.49 -2.19"]}}, "lone_adatom": {"binding_against_the_free_atom_eV": {"r²SCAN+rVV10": 2.64, "RPBE": 2.03, "PBEsol": 2.9}, "in_r²SCAN+rVV10": {"each_atom's_nearest_in_the_slab_ang": ["Ag 2.58, Ag 2.58, Ag 2.58"], "heights_over_the_clean_slab's_highest_atom_but_H_ang": [1.92], "largest_move_of_a_slab_atom_but_H_ang": 0.06, "bader_charge_e": 0.78, "atoms'_Hirshfeld_moments_muB": [0.0], "moment_of_the_cell_muB": 0.0, "work_function_eV": 4.35}}, "free_atom's_unpaired_electrons": {"r²SCAN+rVV10": 1.0, "RPBE": 1.0, "PBEsol": 1.0}, "bulk_metal_cohesive_energy_eV": {"r²SCAN+rVV10": 3.74, "RPBE": 3.16, "PBEsol": 3.81}, "clean_slab_in_r²SCAN+rVV10": {"work_function_eV": 4.53}, "other_runs": "Those of the lone adatom, the clean slab and the other references are in this pair's record of two atoms, and each smaller cluster's in its own.", "run_times": ["search for a cluster's structures on the learned potential PET-MAD-S v1.6.0 (69 atoms): 277 s on 8 vCPUs (Intel Xeon).", "search for a cluster's structures on the learned potential PET-OMat-S v1.0.0 (69 atoms): 204 s on 8 vCPUs (Intel Xeon).", "r²SCAN+rVV10 points of a first look at a cluster (first steps chosen on PET-MAD-S v1.6.0, corrected to them), in the DFT code, 7 runs (69 atoms): 130 to 169 s each on 8 vCPUs (AMD EPYC 9755).", "r²SCAN+rVV10 points of a first look at a cluster (first steps chosen on PET-OMat-S v1.0.0, corrected to them), in the DFT code, 6 runs (69 atoms): 156 to 176 s each on 8 vCPUs (AMD EPYC 9755, Intel Xeon).", "r²SCAN+rVV10 points that relax a cluster, with the search for lower states (first steps chosen on PET-MAD-S v1.6.0, corrected to them), in the DFT code, 2 runs (69 atoms): 797 to 853 s each on 16 vCPUs (AMD EPYC 9755, Intel Xeon 6975P-C).", "r²SCAN+rVV10 points that relax a cluster, with the search for lower states (first steps chosen on PET-OMat-S v1.0.0, corrected to them), in the DFT code (69 atoms): 684 s on 16 vCPUs (Intel Xeon).", "RPBE points that relax a cluster, with the search for lower states (first steps chosen on PET-MAD-S v1.6.0, corrected to them), in the DFT code (69 atoms): 279 s on 16 vCPUs (Intel Xeon).", "PBEsol points that relax a cluster, with the search for lower states (first steps chosen on PET-MAD-S v1.6.0, corrected to them), in the DFT code (69 atoms): 379 s on 16 vCPUs (Intel Xeon).", "r²SCAN+rVV10 single points of a cluster lifted off its slab, with the search for lower states, in the DFT code, 2 runs (5 atoms): 104 to 205 s each on 8 vCPUs (AMD EPYC 9755).", "RPBE points that relax a cluster, with the search for lower states (first steps chosen on PET-OMat-S v1.0.0, corrected to them), in the DFT code (69 atoms): 316 s on 16 vCPUs (Intel Xeon).", "PBEsol points that relax a cluster, with the search for lower states (first steps chosen on PET-OMat-S v1.0.0, corrected to them), in the DFT code (69 atoms): 1,049 s on 16 vCPUs (Intel Xeon)."]}